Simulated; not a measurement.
{"series": "Pairs of Be on a site of In with a defect on a site of P in zinc-blende InP, at the charge 0", "what_changes": "the partner", "about": "These values are gathered from the members' own records, and the series may have further members that aren't given here. A pair of members is compared in the methods that have both. The methods disagree on it if two put it in opposite orders, each by more than any stated margin, and it's otherwise too close to tell if one is within that margin. Signs are counted likewise. A percentage is null where the mean size is within the margin. Agreement between methods doesn't show that they're right.", "quantities": [{"quantity": "the relaxation volume, in Å³", "methods_and_checks": ["Plane-wave PAW DFT, from supercells' stresses, with each method on its own lattice. Against measurements, and as a share of their mean size, HSE06 missed the volumes of 12 dopants in Si, Ge, GaAs and diamond by 20% on average, the pressure shifts of 16 levels in Si, Ge, GaAs and InP by 19%, and the traceless dipoles of 6 defects in Si and diamond by 26%, with every clear sign right. Most of those levels' shifts are largely the band's own. No other host was checked, and so no oxide or nitride."], "members": [{"member": "O on a site of P", "HSE06": -31.1, "DD-r²SCAN": -31.0, "r²SCAN": -31.5}, {"member": "S on a site of P", "HSE06": -23.9, "DD-r²SCAN": -23.1, "r²SCAN": -23.7}, {"member": "Se on a site of P", "HSE06": -17.6, "DD-r²SCAN": -17.0, "r²SCAN": -17.4}, {"member": "a vacancy of P", "HSE06": -28.5, "DD-r²SCAN": -28.8, "r²SCAN": -29.6}], "agreement": {"margin": 0.7, "all methods": {"on_each_member's_sign": {"agree": 4, "disagree": 0}, "on_each_pair's_order": {"agree": 6, "disagree": 0}}, "DD-r²SCAN against HSE06": {"on_each_member's_sign": {"agree": 4, "disagree": 0}, "on_each_pair's_order": {"agree": 6, "disagree": 0}, "mean_difference": 0.3, "mean_absolute_difference_as_percent_of_the_mean_size": 1.8, "mean_absolute_difference_in_changes_between_members_as_percent_of_their_mean_size": 8.4}, "r²SCAN against HSE06": {"on_each_member's_sign": {"agree": 4, "disagree": 0}, "on_each_pair's_order": {"agree": 6, "disagree": 0}, "mean_difference": -0.275, "mean_absolute_difference_as_percent_of_the_mean_size": 1.9, "mean_absolute_difference_in_changes_between_members_as_percent_of_their_mean_size": 10.0}}}]}